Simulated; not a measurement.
{"subject": "Diffusion of Ru along the Σ9 (114)[1-10] symmetric tilt boundary of Mo (bcc)", "series": ["Solutes and the host's own atoms diffusing along the Σ9 (114)[1-10] symmetric tilt boundary of Mo (bcc), in which the moving element changes", "Diffusion of Ru along grain boundaries of Mo (bcc), in which the boundary changes", "Diffusion of Ru along the Σ9 (114)[1-10] symmetric tilt boundary of metals, in which the host changes"], "method": "Plane-wave PAW r²SCAN, at a cutoff of 450 eV, with no spin–orbit coupling, zero-point energy, tunnelling or entropy. The periodic cell has 144 sites and one defect, 8.9 Å from its images. Its size is fixed, as are the atoms at its second boundary, 13.6 Å away. The perfect crystal's cell has 128 sites, and meshes that are about as dense. A learned potential proposed the defect's forms and the hops between them, some of several atoms at once, within about 4.5 Å of the boundary. An optimiser of ours then relaxed on r²SCAN's forces the forms that might be lowest, and the forms and saddles of the lowest routes, aiming at 0.03 eV/Å, on 5 k-points and with a Gaussian smearing of 0.25 eV. Those runs had no spin. It passed by those of the host's hops that the potential, corrected by the case's DFT results, put about 0.3 eV or more under their route's top. Hops in which atoms pass from site to site in a ring round the cell were left out. Each relaxed hop was traced from end to end, in steps that move no atom by more than about 1 Å, so a short one may have no points but its ends and its top. No frequencies were calculated. Each energy is a single point on 24 k-points, with a search for lower electronic states, extrapolated from a smearing of 0.15 eV. There the program solves a few k-points and interpolates to the rest, and the search's trials take a coarser mesh. The other methods are such single points on r²SCAN's deciding structures, on 24 k-points, scaled to their own volume of Mo: PBEsol (360 eV, lengths × 0.9932) and RPBE (360 eV, lengths × 1.008). Lengths, charges and moments are r²SCAN's. A route is a chain of hops that carries Ru on without end, at least partly along the named direction, and its migration barrier is its highest point over that defect's lowest form. A guest and its vacancy or extra atom travel together, within about half the cell's width, so routes on which they part are left out. Each activation energy counts from the lowest state in its own cell, so where the boundary binds the mover it can have a higher one than the crystal and still carry more. An activation energy adds the cost of forming that defect from the lowest state of Ru in the same cell, with the host's atoms taken from or given to the perfect crystal.", "known_errors": "In random cases without a gap, a second search, twice as hard and on another potential, changed the easiest direction's value by 0.03 eV on average (2% of the mean value), and by over 0.1 eV in 4 of 32, and the other direction's by 0.02 eV on average (1% of the mean value), and by over 0.1 eV in 3 of 32. In tests, mostly of metals' grain boundaries, a new search in a cell of about twice the area changed the easiest direction's value by 0.15 eV on average (8% of the mean value), and by over 0.1 eV in 7 of 12, and the other direction's by 0.13 eV on average (6% of the mean value), and by over 0.1 eV in 3 of 11. One ordered boundary or interface at 0 K isn't a real one, which is more disordered and has many routes.", "lab_check": "This sort missed its lab check, of activation energies in metals. Differences between guests in one metal were off by 0.41 eV, or 148% of their measured size. Differences between metals' self-diffusion were off by 0.50 eV, or 54% of their measured size. Most guests' measurements are of the triple product, which includes segregation, and were compared with the route's top over the guest in the perfect crystal. The median of three of our higher-energy boundaries stood for a polycrystal. Each was taken in its easiest direction, though a real polycrystal needs the harder ones too.", "clean_boundary": {"method": "r²SCAN", "crystal": "bcc", "sigma": 9, "disorientation_deg": 38.94, "energy_J_m2": 2.092, "excess_volume_A": 0.28, "work_of_separation_J_m2": 4.62, "roomiest_hole_radius_A": 2.16, "roomiest_hole_radius_in_the_bulk_A": 1.76, "repeat_in_coincidence_cells": 1, "found_by": "A search of 4,079 trials on interatomic potentials, ranked by the learned PET-MAD, varied the grains' slide, the boundary's number of atoms and its repeat, at the crystal's composition. r²SCAN relaxed the lowest candidates, and this is the lowest of those that ended soundly, or the simplest that ties with it."}, "in_the_perfect_crystal": [{"defect": "Ru on a site", "searched": {"PET-MAD": {"starts": 5, "forms": 1}, "r²SCAN": {"forms": 1}}, "forms": [{"form": "A", "Ru": {"neighbours_A": {"Mo": [2.74, 2.74, 2.74, 2.74, 2.74, 2.74, 2.74, 2.75, 3.12, 3.12, 3.12, 3.12, 3.12, 3.12]}, "next_atom_beyond_those_A": 4.45, "Voronoi_volume_A3": 15.7, "from_the_nearest_Mo_site_A": 0.0, "Bader_charge_e": -0.86}, "over_the_lowest_form_eV": {"r²SCAN": 0.0}}], "lowest_form_over_the_lowest_state_of_Ru_here_eV": {"r²SCAN": 0.0, "PBEsol": 0.0, "RPBE": 0.0}}, {"defect": "Ru in place of Mo, with one Mo vacancy", "searched": {"PET-MAD": {"starts": 25, "forms": 5, "paths": 10}, "r²SCAN": {"forms": 2, "paths": 2, "further_tops_looked_at": 1}}, "forms": [{"form": "A", "Ru": {"neighbours_A": {"Mo": [2.69, 2.71, 2.72, 2.72, 2.73, 2.73, 2.73, 3.11, 3.12, 3.12, 3.13, 3.13, 3.13]}, "next_atom_beyond_those_A": 4.44, "Voronoi_volume_A3": 17.0, "from_the_nearest_Mo_site_A": 0.01, "Bader_charge_e": -0.82}, "emptiest_Mo_site_before_it_was_emptied": {"neighbours_A": {"Mo": [2.73, 2.73, 2.73, 2.73, 2.73, 2.73, 2.73, 2.73, 3.15, 3.15, 3.15, 3.15, 3.15, 3.15]}, "next_atom_beyond_those_A": 4.46, "Voronoi_volume_A3": 15.6}, "nearest_atom_to_that_site_now_A": 2.69, "Ru_to_that_A": 2.74, "over_the_lowest_form_eV": {"r²SCAN": 0.0}}, {"form": "B", "Ru": {"neighbours_A": {"Mo": [2.69, 2.69, 2.7, 2.7, 2.77, 2.77, 2.77, 2.77, 3.12, 3.12, 3.12, 3.12, 3.18]}, "next_atom_beyond_those_A": 4.39, "Voronoi_volume_A3": 15.9, "from_the_nearest_Mo_site_A": 0.05, "Bader_charge_e": -0.93}, "emptiest_Mo_site_before_it_was_emptied": {"neighbours_A": {"Mo": [2.73, 2.73, 2.73, 2.73, 2.73, 2.73, 2.73, 2.73, 3.15, 3.15, 3.15, 3.15, 3.15, 3.15]}, "next_atom_beyond_those_A": 4.46, "Voronoi_volume_A3": 15.6}, "nearest_atom_to_that_site_now_A": 2.7, "Ru_to_that_A": 3.1, "over_the_lowest_form_eV": {"r²SCAN": 0.2}}], "lowest_form_over_the_lowest_state_of_Ru_here_eV": {"r²SCAN": 2.68, "PBEsol": 2.62, "RPBE": 2.41}, "main_hops": [{"hop": 1, "between_forms": ["A", "A"], "atoms_that_move_A": [["Ru", 2.75]], "Ru_at_the_top": {"neighbours_A": {"Mo": [2.65, 2.65, 2.65, 2.65, 2.65, 2.65]}, "next_atom_beyond_those_A": 3.34, "Voronoi_volume_A3": 19.0, "Bader_charge_e": -0.61}, "top_over_its_two_ends_eV": {"r²SCAN": [1.16, 1.16]}, "top_over_the_lowest_form_eV": {"r²SCAN": 1.16}}, {"hop": 2, "between_forms": ["A", "B"], "atoms_that_move_A": [["Mo", 2.67]], "Mo_at_the_top": {"neighbours_A": {"Mo": [2.62, 2.63, 2.68, 2.69, 2.72], "Ru": [2.64]}, "next_atom_beyond_those_A": 3.24, "Voronoi_volume_A3": 19.2, "Bader_charge_e": 0.22}, "top_over_its_two_ends_eV": {"r²SCAN": [1.24, 1.05]}, "top_over_the_lowest_form_eV": {"r²SCAN": 1.24}}], "lowest_route_in_any_direction": {"hops_in_a_repeat": 5, "repeat_A": 2.74, "highest_hop": 2, "migration_barrier_eV": {"r²SCAN": 1.24, "PBEsol": 1.13, "RPBE": 1.09}}}, {"defect": "Ru as an interstitial, or on a site beside an interstitial Mo atom", "not_calculated": "The learned potential put this defect's forms, and any routes that it found, over 1 eV above another's."}], "at_the_boundary": [{"defect": "Ru on a site", "searched": {"PET-MAD": {"starts": 28, "forms": 13}, "r²SCAN": {"forms": 2}}, "forms": [{"form": "A", "Ru": {"height_A": 0.08, "neighbours_A": {"Mo": [2.5, 2.56, 2.66, 2.66, 2.66, 2.66, 2.66, 2.93, 2.94, 3.0, 3.01]}, "next_atom_beyond_those_A": 4.19, "Voronoi_volume_A3": 14.7, "from_the_nearest_Mo_site_A": 0.01, "Bader_charge_e": -1.05}, "over_the_lowest_form_eV": {"r²SCAN": 0.0}}, {"form": "B", "Ru": {"height_A": 0.11, "neighbours_A": {"Mo": [2.51, 2.54, 2.66, 2.66, 2.66, 2.66, 2.66, 2.92, 2.95, 2.99, 3.0]}, "next_atom_beyond_those_A": 4.2, "Voronoi_volume_A3": 14.6, "from_the_nearest_Mo_site_A": 0.03, "Bader_charge_e": -1.05}, "over_the_lowest_form_eV": {"r²SCAN": 0.02}}], "lowest_form_over_the_lowest_state_of_Ru_here_eV": {"r²SCAN": 0.0, "PBEsol": 0.0, "RPBE": 0.0}}, {"defect": "Ru in place of Mo, with one Mo vacancy", "searched": {"PET-MAD": {"starts": 284, "forms": 286, "paths": 342}, "r²SCAN": {"forms": 16, "paths": 8, "further_tops_looked_at": 11}}, "forms": [{"form": "A", "Ru": {"height_A": 0.09, "neighbours_A": {"Mo": [2.52, 2.56, 2.64, 2.64, 2.66, 2.66, 2.68, 2.9, 2.92, 2.96, 2.96]}, "next_atom_beyond_those_A": 4.18, "Voronoi_volume_A3": 14.5, "from_the_nearest_Mo_site_A": 0.02, "Bader_charge_e": -1.05}, "emptiest_Mo_site_before_it_was_emptied": {"height_A": 1.26, "neighbours_A": {"Mo": [2.64, 2.64, 2.67, 2.67, 2.67, 2.67, 2.73, 3.07, 3.14, 3.19, 3.19, 3.38, 3.38]}, "next_atom_beyond_those_A": 4.15, "Voronoi_volume_A3": 16.3}, "nearest_atom_to_that_site_now_A": 1.49, "Ru_to_that_A": 6.22, "host_atoms_well_off_their_sites": 1, "over_the_lowest_form_eV": {"r²SCAN": 0.0}}, {"form": "B", "Ru": {"height_A": 0.09, "neighbours_A": {"Mo": [2.48, 2.55, 2.64, 2.65, 2.66, 2.67, 2.7, 2.89, 2.92, 2.99, 3.01]}, "next_atom_beyond_those_A": 4.17, "Voronoi_volume_A3": 14.6, "from_the_nearest_Mo_site_A": 0.02, "Bader_charge_e": -1.02}, "emptiest_Mo_site_before_it_was_emptied": {"height_A": 0.08, "neighbours_A": {"Mo": [2.55, 2.6, 2.64, 2.67, 2.67, 2.67, 2.67, 2.96, 2.97, 3.07, 3.07]}, "next_atom_beyond_those_A": 4.21, "Voronoi_volume_A3": 15.1}, "nearest_atom_to_that_site_now_A": 2.17, "Ru_to_that_A": 5.21, "over_the_lowest_form_eV": {"r²SCAN": 0.03}}, {"form": "C", "Ru": {"height_A": 0.01, "neighbours_A": {"Mo": [2.45, 2.54, 2.59, 2.6, 2.67, 2.7, 2.82, 2.95, 3.04, 3.06, 3.1]}, "next_atom_beyond_those_A": 4.03, "Voronoi_volume_A3": 15.2, "from_the_nearest_Mo_site_A": 0.1, "Bader_charge_e": -0.97}, "emptiest_Mo_site_before_it_was_emptied": {"height_A": 1.94, "neighbours_A": {"Mo": [2.55, 2.64, 2.66, 2.7, 2.7, 2.79, 3.1, 3.1, 3.13, 3.19, 3.19, 3.21, 3.21]}, "next_atom_beyond_those_A": 4.03, "Voronoi_volume_A3": 16.7}, "nearest_atom_to_that_site_now_A": 1.51, "Ru_to_that_A": 4.27, "host_atoms_well_off_their_sites": 1, "over_the_lowest_form_eV": {"r²SCAN": 0.05}}, {"form": "D", "Ru": {"height_A": 1.46, "neighbours_A": {"Mo": [2.56, 2.58, 2.6, 2.61, 2.65, 2.68]}, "next_atom_beyond_those_A": 2.99, "Voronoi_volume_A3": 16.2, "from_the_nearest_Mo_site_A": 0.06, "Bader_charge_e": -0.91}, "emptiest_Mo_site_before_it_was_emptied": {"height_A": 0.08, "neighbours_A": {"Mo": [2.55, 2.6, 2.64, 2.67, 2.67, 2.67, 2.67, 2.96, 2.97, 3.07, 3.07]}, "next_atom_beyond_those_A": 4.21, "Voronoi_volume_A3": 15.1}, "nearest_atom_to_that_site_now_A": 2.25, "Ru_to_that_A": 2.66, "over_the_lowest_form_eV": {"r²SCAN": 0.21}}, {"form": "E", "Ru": {"height_A": 0.16, "neighbours_A": {"Mo": [2.51, 2.52, 2.53, 2.64, 2.66, 2.7, 2.79, 2.95, 2.98, 3.07]}, "next_atom_beyond_those_A": 4.01, "Voronoi_volume_A3": 15.8, "from_the_nearest_Mo_site_A": 0.11, "Bader_charge_e": -1.0}, "emptiest_Mo_site_before_it_was_emptied": {"height_A": 1.47, "neighbours_A": {"Mo": [2.63, 2.64, 2.67, 2.67, 2.68, 2.68, 2.73, 2.85, 3.07, 3.17, 3.17, 3.29, 3.29]}, "next_atom_beyond_those_A": 4.32, "Voronoi_volume_A3": 15.7}, "nearest_atom_to_that_site_now_A": 2.4, "Ru_to_that_A": 2.59, "over_the_lowest_form_eV": {"r²SCAN": 0.4}}, {"form": "F", "Ru": {"height_A": 2.19, "neighbours_A": {"Mo": [2.48, 2.58, 2.65, 2.66, 2.66, 2.81, 3.02, 3.06, 3.06, 3.16]}, "next_atom_beyond_those_A": 3.2, "Voronoi_volume_A3": 16.2, "from_the_nearest_Mo_site_A": 0.15, "Bader_charge_e": -0.83}, "emptiest_Mo_site_before_it_was_emptied": {"height_A": 0.08, "neighbours_A": {"Mo": [2.55, 2.6, 2.64, 2.67, 2.67, 2.67, 2.67, 2.96, 2.97, 3.07, 3.07]}, "next_atom_beyond_those_A": 4.21, "Voronoi_volume_A3": 15.1}, "nearest_atom_to_that_site_now_A": 2.22, "Ru_to_that_A": 4.42, "over_the_lowest_form_eV": {"r²SCAN": 0.65}}, {"form": "G", "Ru": {"height_A": 2.12, "neighbours_A": {"Mo": [2.59, 2.61, 2.72, 2.72, 2.87, 2.96, 2.97, 3.14, 3.22, 3.22, 3.27, 3.28]}, "next_atom_beyond_those_A": 3.97, "Voronoi_volume_A3": 19.1, "from_the_nearest_Mo_site_A": 0.1, "Bader_charge_e": -0.69}, "emptiest_Mo_site_before_it_was_emptied": {"height_A": 1.47, "neighbours_A": {"Mo": [2.63, 2.64, 2.67, 2.67, 2.68, 2.68, 2.73, 2.85, 3.07, 3.17, 3.17, 3.29, 3.29]}, "next_atom_beyond_those_A": 4.32, "Voronoi_volume_A3": 15.7}, "nearest_atom_to_that_site_now_A": 2.39, "Ru_to_that_A": 2.56, "over_the_lowest_form_eV": {"r²SCAN": 1.17}}], "lowest_form_over_the_lowest_state_of_Ru_here_eV": {"r²SCAN": 1.61, "PBEsol": 1.55, "RPBE": 1.48}, "main_hops": [{"hop": 1, "between_forms": ["B", "one that isn't listed"], "atoms_that_move_A": [["Mo", 2.36]], "Mo_at_the_top": {"height_A": 0.63, "neighbours_A": {"Mo": [2.4, 2.48, 2.6, 2.67, 2.89, 3.02]}, "next_atom_beyond_those_A": 3.15, "Voronoi_volume_A3": 18.0, "Bader_charge_e": -0.09}, "top_over_the_lowest_form_eV": {"r²SCAN": 1.26}}, {"hop": 2, "between_forms": ["one that isn't listed", "D"], "atoms_that_move_A": [["Mo", 2.21]], "Mo_at_the_top": {"height_A": 0.41, "neighbours_A": {"Ru": [2.41], "Mo": [2.52, 2.54, 2.73, 2.95, 2.99]}, "next_atom_beyond_those_A": 3.22, "Voronoi_volume_A3": 18.4, "Bader_charge_e": 0.15}, "top_over_the_lowest_form_eV": {"r²SCAN": 1.31}}, {"hop": 3, "between_forms": ["E", "D"], "atoms_that_move_A": [["Ru", 2.58]], "Ru_at_the_top": {"height_A": 0.78, "neighbours_A": {"Mo": [2.39, 2.46, 2.52, 2.74, 2.76, 3.03]}, "next_atom_beyond_those_A": 3.04, "Voronoi_volume_A3": 16.8, "Bader_charge_e": -0.85}, "top_over_its_two_ends_eV": {"r²SCAN": [0.94, 1.13]}, "top_over_the_lowest_form_eV": {"r²SCAN": 1.34}}, {"hop": 4, "between_forms": ["F", "one that isn't listed"], "atoms_that_move_A": [["Mo", 2.28]], "Mo_at_the_top": {"height_A": 0.59, "neighbours_A": {"Mo": [2.39, 2.52, 2.61, 2.63, 2.85]}, "next_atom_beyond_those_A": 3.09, "Voronoi_volume_A3": 18.0, "Bader_charge_e": -0.08}, "top_over_the_lowest_form_eV": {"r²SCAN": 1.75}}, {"hop": 5, "between_forms": ["G", "F"], "atoms_that_move_A": [["Mo", 2.39]], "Mo_at_the_top": {"height_A": 0.73, "neighbours_A": {"Mo": [2.39, 2.51, 2.58, 2.63, 2.89]}, "next_atom_beyond_those_A": 3.12, "Voronoi_volume_A3": 18.1, "Bader_charge_e": -0.04}, "top_over_its_two_ends_eV": {"r²SCAN": [0.63, 1.15]}, "top_over_the_lowest_form_eV": {"r²SCAN": 1.8}}], "lowest_route_along_[1-10]": {"hops_in_a_repeat": 10, "repeat_A": {"[1-10]": 4.46, "[22-1]": 0.0}, "highest_hop": 3, "migration_barrier_eV": {"r²SCAN": 1.34, "PBEsol": 1.3, "RPBE": 1.24}}, "lowest_route_along_[22-1]": {"hops_in_a_repeat": 19, "repeat_A": {"[1-10]": 2.23, "[22-1]": 4.73}, "highest_hop": 5, "migration_barrier_eV": {"r²SCAN": 1.8, "PBEsol": 1.75, "RPBE": 1.65}}}, {"defect": "Ru as an interstitial, or on a site beside an interstitial Mo atom", "searched": {"PET-MAD": {"starts": 194, "forms": 117, "paths": 1142}, "r²SCAN": {"forms": 27, "paths": 24, "further_tops_looked_at": 54}}, "forms": [{"form": "A", "Ru": {"height_A": 0.1, "neighbours_A": {"Mo": [2.34, 2.51, 2.52, 2.59, 2.6, 2.62, 2.74]}, "next_atom_beyond_those_A": 3.3, "Voronoi_volume_A3": 15.3, "from_the_nearest_Mo_site_A": 1.31, "Bader_charge_e": -0.77}, "host_atoms_well_off_their_sites": 1, "over_the_lowest_form_eV": {"r²SCAN": 0.0}}, {"form": "B", "Ru": {"height_A": 0.1, "neighbours_A": {"Mo": [2.34, 2.51, 2.52, 2.59, 2.61, 2.62, 2.74]}, "next_atom_beyond_those_A": 3.3, "Voronoi_volume_A3": 15.3, "from_the_nearest_Mo_site_A": 1.31, "Bader_charge_e": -0.77}, "host_atoms_well_off_their_sites": 1, "over_the_lowest_form_eV": {"r²SCAN": 0.02}}, {"form": "C", "Ru": {"height_A": 0.38, "neighbours_A": {"Mo": [2.35, 2.48, 2.51, 2.65, 2.65, 2.81, 2.83, 2.93, 2.93]}, "next_atom_beyond_those_A": 3.19, "Voronoi_volume_A3": 14.9, "from_the_nearest_Mo_site_A": 1.51, "Bader_charge_e": -0.94}, "host_atoms_well_off_their_sites": 1, "over_the_lowest_form_eV": {"r²SCAN": 0.44}}, {"form": "D", "Ru": {"height_A": 1.28, "neighbours_A": {"Mo": [2.26, 2.45, 2.54, 2.55, 2.67, 2.7, 2.76]}, "next_atom_beyond_those_A": 3.07, "Voronoi_volume_A3": 14.7, "from_the_nearest_Mo_site_A": 0.97, "Bader_charge_e": -0.87}, "Mo_atom_farthest_off_a_site": {"height_A": 0.98, "neighbours_A": {"Ru": [2.26], "Mo": [2.51, 2.57, 2.58, 2.69, 2.78, 2.82]}, "next_atom_beyond_those_A": 3.11, "Voronoi_volume_A3": 15.2, "from_the_nearest_Mo_site_A": 1.29}, "Ru_to_that_A": 2.26, "host_atoms_well_off_their_sites": 1, "over_the_lowest_form_eV": {"r²SCAN": 0.85}}, {"form": "E", "Ru": {"height_A": 1.26, "neighbours_A": {"Mo": [2.59, 2.66, 2.66, 2.67, 2.73, 2.74, 2.74, 3.05, 3.1, 3.1, 3.17, 3.33, 3.33]}, "next_atom_beyond_those_A": 4.2, "Voronoi_volume_A3": 16.2, "from_the_nearest_Mo_site_A": 0.0, "Bader_charge_e": -0.86}, "Mo_atom_farthest_off_a_site": {"height_A": 0.48, "neighbours_A": {"Mo": [2.38, 2.49, 2.55, 2.68, 2.68, 2.84, 2.96, 2.96, 2.97, 3.07, 3.08]}, "next_atom_beyond_those_A": 3.68, "Voronoi_volume_A3": 15.2, "from_the_nearest_Mo_site_A": 1.42}, "Ru_to_that_A": 4.67, "host_atoms_well_off_their_sites": 2, "over_the_lowest_form_eV": {"r²SCAN": 1.01}}, {"form": "F", "Ru": {"height_A": 1.15, "neighbours_A": {"Mo": [2.42, 2.65, 2.66, 2.67, 2.67, 2.73, 2.73, 3.02, 3.08, 3.14, 3.14]}, "next_atom_beyond_those_A": 3.62, "Voronoi_volume_A3": 15.7, "from_the_nearest_Mo_site_A": 0.38, "Bader_charge_e": -0.88}, "Mo_atom_farthest_off_a_site": {"height_A": 1.14, "neighbours_A": {"Mo": [2.31, 2.48, 2.57, 2.58, 2.59], "Ru": [2.66]}, "next_atom_beyond_those_A": 2.94, "Voronoi_volume_A3": 15.0, "from_the_nearest_Mo_site_A": 1.5}, "Ru_to_that_A": 2.66, "host_atoms_well_off_their_sites": 2, "over_the_lowest_form_eV": {"r²SCAN": 1.42}}, {"form": "G", "Ru": {"height_A": 1.29, "neighbours_A": {"Mo": [2.62, 2.66, 2.69, 2.7, 2.71, 2.72, 2.72]}, "next_atom_beyond_those_A": 3.04, "Voronoi_volume_A3": 16.4, "from_the_nearest_Mo_site_A": 0.08, "Bader_charge_e": -0.89}, "Mo_atom_farthest_off_a_site": {"height_A": 1.07, "neighbours_A": {"Mo": [2.26, 2.53, 2.57, 2.58, 2.64, 2.64]}, "next_atom_beyond_those_A": 2.94, "Voronoi_volume_A3": 15.1, "from_the_nearest_Mo_site_A": 1.39}, "Ru_to_that_A": 5.08, "host_atoms_well_off_their_sites": 2, "over_the_lowest_form_eV": {"r²SCAN": 1.46}}], "lowest_form_over_the_lowest_state_of_Ru_here_eV": {"r²SCAN": 0.99, "PBEsol": 0.97, "RPBE": 0.85}, "main_hops": [{"hop": 1, "between_forms": ["D", "A"], "atoms_that_move_A": [["Ru", 1.74], ["Mo", 1.5]], "Ru_at_the_top": {"height_A": 0.95, "neighbours_A": {"Mo": [2.25, 2.37]}, "next_atom_beyond_those_A": 2.61, "Voronoi_volume_A3": 15.2, "Bader_charge_e": -0.83}, "top_over_its_two_ends_eV": {"r²SCAN": [0.3, 1.15]}, "top_over_the_lowest_form_eV": {"r²SCAN": 1.15}}, {"hop": 2, "between_forms": ["C", "F"], "atoms_that_move_A": [["Mo", 1.16], ["Ru", 1.15]], "Ru_at_the_top": {"height_A": 0.95, "neighbours_A": {"Mo": [2.39, 2.58, 2.62, 2.74, 2.74, 2.77, 2.77, 2.98, 2.99]}, "next_atom_beyond_those_A": 3.22, "Voronoi_volume_A3": 15.7, "Bader_charge_e": -0.87}, "top_over_its_two_ends_eV": {"r²SCAN": [1.02, 0.04]}, "top_over_the_lowest_form_eV": {"r²SCAN": 1.46}}, {"hop": 3, "between_forms": ["G", "E"], "atoms_that_move_A": [["Mo", 1.34], ["Mo", 1.26]], "Mo_at_the_top": {"height_A": 1.08, "neighbours_A": {"Mo": [2.42, 2.61, 2.67, 2.67, 2.72, 2.83, 2.84, 3.05, 3.05, 3.14, 3.19]}, "next_atom_beyond_those_A": 3.63, "Voronoi_volume_A3": 16.1, "Bader_charge_e": -0.1}, "top_over_its_two_ends_eV": {"r²SCAN": [0.34, 0.8]}, "top_over_the_lowest_form_eV": {"r²SCAN": 1.81}}], "lowest_route_along_[1-10]": {"hops_in_a_repeat": 4, "repeat_A": {"[1-10]": 4.46, "[22-1]": 0.0}, "highest_hop": 1, "migration_barrier_eV": {"r²SCAN": 1.15, "PBEsol": 1.15, "RPBE": 1.15}}, "lowest_route_along_[22-1]": {"hops_in_a_repeat": 12, "repeat_A": {"[1-10]": 2.23, "[22-1]": 4.73}, "highest_hop": 3, "migration_barrier_eV": {"r²SCAN": 1.81, "PBEsol": 1.76, "RPBE": 1.77}}}], "result": {"in the perfect crystal": {"carried_in_r²SCAN_by": "Ru in place of Mo, with one Mo vacancy", "activation_energy_eV": {"r²SCAN": 3.93, "PBEsol": 3.76, "RPBE": 3.5}}, "along [1-10]": {"carried_in_r²SCAN_by": "Ru as an interstitial, or on a site beside an interstitial Mo atom", "activation_energy_eV": {"r²SCAN": 2.14, "PBEsol": 2.11, "RPBE": 1.99}}, "along [22-1]": {"carried_in_r²SCAN_by": "Ru as an interstitial, or on a site beside an interstitial Mo atom", "activation_energy_eV": {"r²SCAN": 2.8, "PBEsol": 2.73, "RPBE": 2.62}}, "segregation_energy_eV_negative_if_bound": {"r²SCAN": -1.17, "PBEsol": -1.12, "RPBE": -1.06}, "easiest_top_over_the_lowest_state_in_the_perfect_crystal_eV": {"r²SCAN": 0.98, "PBEsol": 1.0, "RPBE": 0.93}, "easiest_direction_less_the_perfect_crystal_eV": {"r²SCAN": -1.78, "PBEsol": -1.64, "RPBE": -1.5}, "agreement": "The methods agree on the sign. In r²SCAN, PBEsol and RPBE the activation energy is lower along the boundary. They span 0.28 eV, or 16% of the largest.", "with_the_segregation_energy_counted": {"about": "That difference plus the segregation energy is the change in the activation energy of the flux of Ru, while it's dilute and in equilibrium with the perfect crystal. A strongly bound one soon fills its sites, and then gains less.", "easiest_direction_less_the_perfect_crystal_eV": {"r²SCAN": -2.95, "PBEsol": -2.76, "RPBE": -2.57}, "agreement": "The methods agree on the sign. In r²SCAN, PBEsol and RPBE that flux has a lower activation energy along the boundary. They span 0.38 eV, or 13% of the largest."}, "log10_rates": {"about": "The common logarithm of (kT/h) exp(−E/kT), per second, with that activation energy as E. The prefactor is assumed, and entropies and correlation are left out, so it may be off by a few powers of ten.", "at_100_C": {"easiest direction": {"r²SCAN": -16.0, "PBEsol": -15.6, "RPBE": -14.0, "spread": 2.0}, "perfect crystal": {"r²SCAN": -40.2, "PBEsol": -37.9, "RPBE": -34.4, "spread": 5.8}}, "at_400_C": {"easiest direction": {"r²SCAN": -2.9, "PBEsol": -2.7, "RPBE": -1.8, "spread": 1.1}, "perfect crystal": {"r²SCAN": -16.3, "PBEsol": -15.0, "RPBE": -13.1, "spread": 3.2}}}}, "structures": {"of": "Ru as an interstitial, or on a site beside an interstitial Mo atom, at the boundary, relaxed in r²SCAN", "cell_A": [[8.9117, 0.0, 0.0], [0.0, 9.4523, 0.0], [0.0, 0.0, 27.2938]], "boundary_at_z_A": 13.65, "symbols": "Mo Mo Mo Mo Mo Mo Mo Mo Mo Mo Mo Mo Mo Mo Mo Mo Mo Mo Mo Mo Mo Mo Mo Mo Mo Mo Mo Mo Mo Mo Mo Mo Mo Mo Mo Mo Mo Mo Mo Mo Mo Mo Mo Mo Mo Mo Mo Mo Mo Mo Mo Mo Mo Mo Mo Mo Mo Mo Mo Mo Mo Mo Mo Mo Mo Mo Mo Mo Mo Mo Mo Mo Mo Mo Mo Mo Mo Mo Mo Mo Mo Mo Mo Mo Mo Mo Mo Mo Mo Mo Mo Mo Mo Mo Mo Mo Mo Mo Mo Mo Mo Mo Mo Mo Mo Mo Mo Mo Mo Mo Mo Mo Mo Mo Mo Mo Mo Mo Mo Mo Mo Mo Mo Mo Mo Mo Mo Mo Mo Mo Mo Mo Mo Mo Mo Mo Mo Mo Mo Mo Mo Mo Mo Mo Ru", "lowest_form_A": [[1.11, 3.7, 0.08], [1.11, 1.07, 0.3], [-1.11, 3.19, 1.47], [3.34, 0.53, 25.36], [-1.11, 3.08, 26.03], [5.57, 3.7, 0.08], [5.57, 1.07, 0.3], [3.34, 3.19, 1.47], [7.8, 0.53, 25.36], [3.34, 3.08, 26.03], [3.34, 8.43, 0.08], [3.34, 5.8, 0.3], [1.11, 7.92, 1.47], [5.57, 5.26, 25.36], [1.11, 7.8, 26.03], [7.8, 8.43, 0.08], [7.8, 5.8, 0.3], [5.57, 7.92, 1.47], [10.03, 5.26, 25.36], [5.57, 7.8, 26.03], [3.34, 0.62, 2.08], [1.12, 2.65, 2.84], [1.12, 0.06, 3.54], [3.34, 2.12, 4.33], [1.12, 4.24, 5.03], [1.12, 1.62, 5.78], [-1.11, 3.72, 6.5], [3.34, 1.08, 7.29], [1.12, 3.19, 8.0], [1.12, 0.57, 8.72], [-1.11, 2.68, 9.45], [3.34, 0.02, 10.25], [1.11, 2.15, 10.96], [-1.12, 4.16, 11.66], [3.34, 1.6, 12.37], [1.02, 1.1, 13.73], [1.12, 3.67, 13.98], [3.33, 1.51, 15.13], [-1.12, 4.11, 15.8], [1.12, 2.07, 16.55], [1.12, 4.66, 17.25], [-1.11, 2.6, 18.04], [1.12, 0.49, 18.77], [1.12, 3.1, 19.5], [3.34, 0.99, 20.2], [-1.11, 3.64, 21.0], [1.12, 1.53, 21.71], [1.12, 4.15, 22.45], [3.34, 2.02, 23.16], [-1.11, 4.68, 23.95], [1.12, 2.56, 24.66], [7.8, 0.62, 2.07], [5.57, 2.66, 2.84], [5.57, 0.06, 3.54], [7.8, 2.12, 4.33], [5.57, 4.24, 5.03], [5.57, 1.62, 5.78], [3.34, 3.72, 6.5], [7.8, 1.08, 7.27], [5.56, 3.19, 8.0], [5.57, 0.56, 8.73], [3.34, 2.67, 9.47], [7.8, 0.04, 10.2], [5.56, 2.15, 10.96], [3.34, 4.16, 11.72], [7.81, 1.66, 12.34], [5.62, 1.14, 13.73], [5.57, 3.7, 14.0], [7.8, 1.59, 15.15], [3.34, 4.1, 15.74], [5.56, 2.08, 16.54], [5.56, 4.66, 17.25], [3.34, 2.59, 18.02], [5.57, 0.48, 18.77], [5.56, 3.11, 19.49], [7.8, 1.0, 20.22], [3.34, 3.63, 20.99], [5.57, 1.52, 21.71], [5.57, 4.14, 22.45], [7.8, 2.02, 23.17], [3.34, 4.68, 23.95], [5.57, 2.56, 24.66], [5.57, 5.35, 2.08], [3.34, 7.38, 2.85], [3.34, 4.78, 3.54], [5.57, 6.85, 4.33], [3.34, 8.97, 5.03], [3.34, 6.34, 5.8], [1.12, 8.45, 6.5], [5.57, 5.8, 7.29], [3.34, 7.91, 8.0], [3.34, 5.29, 8.77], [1.12, 7.39, 9.46], [5.56, 4.73, 10.23], [3.35, 6.88, 11.0], [1.02, 8.94, 11.57], [5.62, 6.26, 12.33], [3.34, 5.75, 13.73], [4.39, 8.32, 13.73], [5.62, 6.23, 15.16], [1.02, 8.89, 15.91], [3.35, 6.82, 16.49], [3.34, 9.4, 17.26], [1.11, 7.31, 18.04], [3.34, 5.2, 18.71], [3.34, 7.83, 19.49], [5.57, 5.72, 20.2], [1.12, 8.36, 21.0], [3.34, 6.24, 21.7], [3.34, 8.87, 22.45], [5.57, 6.75, 23.16], [1.12, 9.41, 23.95], [3.34, 7.28, 24.66], [10.03, 5.35, 2.08], [7.8, 7.38, 2.85], [7.8, 4.78, 3.54], [10.03, 6.85, 4.33], [7.8, 8.97, 5.02], [7.8, 6.34, 5.78], [5.57, 8.45, 6.5], [10.03, 5.8, 7.28], [7.8, 7.91, 7.97], [7.8, 5.28, 8.73], [5.57, 7.38, 9.46], [10.03, 4.73, 10.23], [7.8, 6.85, 10.93], [5.68, 8.94, 11.59], [9.97, 6.24, 12.32], [7.8, 5.72, 13.72], [7.68, 8.36, 13.83], [9.97, 6.21, 15.16], [5.67, 8.88, 15.89], [7.8, 6.79, 16.55], [7.79, 9.41, 17.29], [5.57, 7.31, 18.05], [7.8, 5.2, 18.74], [7.8, 7.82, 19.51], [10.03, 5.72, 20.21], [5.57, 8.36, 21.0], [7.8, 6.24, 21.7], [7.8, 8.87, 22.45], [10.03, 6.75, 23.17], [5.57, 9.41, 23.95], [7.8, 7.28, 24.66], [2.06, 8.18, 13.74]], "top_of_the_easiest_route_A": [[1.11, 3.7, 0.08], [1.11, 1.07, 0.3], [-1.11, 3.19, 1.47], [3.34, 0.53, 25.36], [-1.11, 3.08, 26.03], [5.57, 3.7, 0.08], [5.57, 1.07, 0.3], [3.34, 3.19, 1.47], [7.8, 0.53, 25.36], [3.34, 3.08, 26.03], [3.34, 8.43, 0.08], [3.34, 5.8, 0.3], [1.11, 7.92, 1.47], [5.57, 5.26, 25.36], [1.11, 7.8, 26.03], [7.8, 8.43, 0.08], [7.8, 5.8, 0.3], [5.57, 7.92, 1.47], [10.03, 5.26, 25.36], [5.57, 7.8, 26.03], [3.37, 0.63, 2.08], [1.14, 2.66, 2.85], [1.16, 0.06, 3.54], [3.4, 2.13, 4.33], [1.18, 4.26, 5.02], [1.19, 1.63, 5.79], [-1.02, 3.74, 6.5], [3.44, 1.09, 7.28], [1.22, 3.21, 7.98], [1.22, 0.57, 8.74], [-0.98, 2.7, 9.48], [3.47, 0.02, 10.21], [1.26, 2.12, 10.91], [-0.95, 4.2, 11.68], [3.47, 1.53, 12.32], [1.11, 1.02, 13.73], [1.94, 3.74, 13.0], [3.25, 1.55, 15.1], [-1.46, 4.15, 15.96], [1.0, 1.99, 16.61], [0.98, 4.65, 17.27], [-1.24, 2.56, 18.07], [1.02, 0.44, 18.75], [1.02, 3.08, 19.5], [3.26, 0.97, 20.21], [-1.18, 3.62, 21.0], [1.06, 1.5, 21.71], [1.06, 4.13, 22.45], [3.3, 2.01, 23.16], [-1.14, 4.67, 23.95], [1.1, 2.55, 24.66], [7.82, 0.63, 2.08], [5.6, 2.66, 2.85], [5.61, 0.06, 3.54], [7.85, 2.13, 4.33], [5.64, 4.26, 5.02], [5.65, 1.63, 5.78], [3.43, 3.74, 6.49], [7.89, 1.09, 7.29], [5.68, 3.2, 7.98], [5.69, 0.58, 8.74], [3.48, 2.67, 9.41], [7.91, 0.04, 10.25], [5.73, 2.15, 10.96], [3.7, 4.25, 11.5], [7.89, 1.66, 12.41], [5.58, 1.01, 13.73], [5.4, 3.64, 13.98], [7.67, 1.45, 15.18], [3.2, 4.12, 15.76], [5.42, 2.04, 16.54], [5.39, 4.66, 17.28], [3.22, 2.57, 18.03], [5.47, 0.45, 18.74], [5.47, 3.08, 19.51], [7.72, 0.97, 20.22], [3.27, 3.62, 21.0], [5.51, 1.5, 21.71], [5.52, 4.13, 22.45], [7.76, 2.01, 23.17], [3.32, 4.68, 23.95], [5.55, 2.55, 24.66], [5.59, 5.35, 2.07], [3.37, 7.39, 2.85], [3.39, 4.79, 3.54], [5.63, 6.86, 4.33], [3.41, 8.98, 5.03], [3.42, 6.36, 5.78], [1.2, 8.46, 6.5], [5.67, 5.82, 7.28], [3.44, 7.93, 7.99], [3.46, 5.32, 8.71], [1.23, 7.42, 9.47], [5.76, 4.79, 10.2], [3.47, 6.93, 10.95], [1.2, 8.94, 11.69], [5.72, 6.38, 12.36], [3.42, 5.85, 13.7], [3.27, 8.43, 14.06], [5.5, 6.3, 15.12], [1.02, 8.82, 15.75], [3.22, 6.78, 16.52], [3.24, 9.37, 17.24], [1.01, 7.29, 18.02], [3.22, 5.18, 18.74], [3.25, 7.81, 19.49], [5.48, 5.7, 20.22], [1.04, 8.35, 20.99], [3.28, 6.23, 21.7], [3.29, 8.86, 22.45], [5.53, 6.74, 23.17], [1.09, 9.4, 23.95], [3.32, 7.28, 24.66], [10.05, 5.35, 2.07], [7.83, 7.38, 2.85], [7.84, 4.79, 3.54], [10.08, 6.86, 4.33], [7.86, 8.98, 5.03], [7.88, 6.35, 5.79], [5.66, 8.46, 6.5], [10.12, 5.82, 7.28], [7.9, 7.93, 8.0], [7.92, 5.31, 8.74], [5.69, 7.43, 9.46], [10.17, 4.79, 10.23], [7.93, 6.9, 10.98], [5.7, 8.93, 11.68], [10.13, 6.42, 12.38], [7.8, 5.72, 13.76], [7.8, 8.35, 13.96], [9.95, 6.24, 15.12], [5.46, 8.83, 15.78], [7.68, 6.78, 16.55], [7.69, 9.36, 17.26], [5.46, 7.3, 18.03], [7.69, 5.19, 18.78], [7.71, 7.8, 19.5], [9.94, 5.7, 20.21], [5.5, 8.35, 20.99], [7.74, 6.24, 21.71], [7.75, 8.86, 22.45], [9.99, 6.74, 23.16], [5.54, 9.4, 23.95], [7.78, 7.28, 24.66], [0.37, 3.52, 14.6]]}, "run_times": ["search for forms and paths on the learned potential PET-MAD, 44 runs (127 to 145 atoms): 2 to 1,366 s each on 8 vCPUs (AMD EPYC, AMD EPYC 9755, Intel Xeon).", "search for forms and paths on the learned potential PET-MAD, 6 runs (143 to 145 atoms): 23 to 4,211 s each on 16 vCPUs (AMD EPYC, AMD EPYC 9755, Intel Xeon, Intel Xeon 6975P-C).", "force constants on the learned potential PET-MAD, from which DFT's optimiser starts, 37 runs (143 to 145 atoms): 27 to 359 s each on 8 vCPUs (AMD EPYC, AMD EPYC 9755, Intel Xeon).", "r²SCAN relaxations of forms, paths and saddles in the DFT code, 48 runs (143 to 145 atoms): 11 to 419 s each on one H100.", "r²SCAN single point, with a search for lower electronic states, in the DFT code, 29 runs (127 to 145 atoms): 34 to 72 s each on one H100.", "PBEsol stresses of the perfect crystal, for its lattice, in the DFT code (1 atoms): 5 s on 16 vCPUs (AMD EPYC).", "PBEsol single point, with a search for lower electronic states, in the DFT code, 16 runs (127 to 145 atoms): 23 to 42 s each on one H100.", "RPBE stresses of the perfect crystal, for its lattice, in the DFT code (1 atoms): 4 s on 16 vCPUs (AMD EPYC).", "RPBE single point, with a search for lower electronic states, in the DFT code, 16 runs (127 to 145 atoms): 18 to 34 s each on one H100.", "r²SCAN single point, with a search for lower electronic states, in the DFT code (144 atoms): 53 s on one H200.", "r²SCAN relaxations of forms, paths and saddles in the DFT code, 6 runs (127 to 128 atoms): 231 to 1,369 s each on 8 vCPUs (AMD EPYC 9755).", "r²SCAN single point, with a search for lower electronic states, in the DFT code (128 atoms): 265 s on 16 vCPUs (AMD EPYC).", "PBEsol single point, with a search for lower electronic states, in the DFT code (128 atoms): 26 s on one H200.", "RPBE single point, with a search for lower electronic states, in the DFT code (128 atoms): 15 s on one H200."]}